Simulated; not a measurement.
{"series": "Wet etching by water, helped by ethylenediamine, with 3 further water molecules: Si(OSiH₃)–OSiH₃, with OH or F on the centre", "what_changes": "the number of F groups on the centre", "about": "These values are gathered from the members' own records, and the series may have further members that aren't given here. A pair of members is compared in the methods that have both. The methods disagree on it if two put it in opposite orders, each by more than any stated margin, and it's otherwise too close to tell if one is within that margin. Signs are counted likewise. A percentage is null where the mean size is within the margin. Agreement between methods doesn't show that they're right.", "quantities": [{"quantity": "the free-energy barrier at 25 °C, in kJ/mol, as the largest rise from the separate reactants, their complex or an intermediate", "methods_and_checks": ["Each cluster is a free molecule, whose name gives the bond that breaks after a dash, or as atoms 1 and 2 of its SMILES, and one step's rate isn't a film's etch rate. The functionals' values are def2-TZVPD single points by PySCF 2.15.1, in SMD water unless another continuum is named, on B3LYP-D4's structures, which a learned potential proposed, and with B3LYP-D4's vibrations. Any CCSD(T) is Psi4 1.11's DLPNO, with MP2's correction to the basis limit and ωB97M-V's solvation. The separate reactants are the cluster alone, and the etchant with its waters, each at 1 mol/L but for water, which is pure. Every method's barrier is along the path whose top is the lowest found by ωB97M-V, though it may start from a minimum beside that path, and every method's highest free energy is on that same path, which needn't be the lowest by the other methods. These calculations missed their check against measurements. ωB97M-V's barriers are 13 kJ/mol (17%) off on average for molecules in water, and order 49 of 53 clearly different pairs rightly, but its differences are about as far off as the measured ones are large. Against films' etch rates it's 27 kJ/mol (30%) off for Si, Ge and their compounds, and 44 (54%) too low for metals' oxides. It orders only 24 of 35 clear pairs of films rightly, and wrongly makes nitride faster than silica in dilute HF, and Ge slower than Si in H₂O₂.", "Water's own path also runs in such a bath, so a barrier above water's doesn't mean that this etchant slows the step."], "members": [{"member": "Si(OSiH₃)(OH)₂–OSiH₃", "note": "Associative.", "ωB97M-V": 52.9, "PBE0-D3(BJ)": 61.4, "r²SCAN-D4": 56.0, "LC-ωPBE-D3(BJ)": 58.2, "ωB97M-V in C-PCM": 54.0}, {"member": "Si(OSiH₃)F₂–OSiH₃", "note": "Associative.", "ωB97M-V": 51.3, "PBE0-D3(BJ)": 42.5, "r²SCAN-D4": 43.0, "LC-ωPBE-D3(BJ)": 47.7, "ωB97M-V in C-PCM": 52.6}], "agreement": {"margin": 4.0, "all methods": {"on_each_member's_sign": {"agree": 2, "disagree": 0}, "on_each_pair's_order": {"agree": 0, "disagree": 0, "too_close_to_tell": 1}}, "PBE0-D3(BJ) against ωB97M-V": {"on_each_member's_sign": {"agree": 2, "disagree": 0}, "on_each_pair's_order": {"agree": 0, "disagree": 0, "too_close_to_tell": 1}, "mean_difference": -0.15, "mean_absolute_difference_as_percent_of_the_mean_size": 16.6, "mean_absolute_difference_in_changes_between_members_as_percent_of_their_mean_size": null}, "r²SCAN-D4 against ωB97M-V": {"on_each_member's_sign": {"agree": 2, "disagree": 0}, "on_each_pair's_order": {"agree": 0, "disagree": 0, "too_close_to_tell": 1}, "mean_difference": -2.6, "mean_absolute_difference_as_percent_of_the_mean_size": 10.9, "mean_absolute_difference_in_changes_between_members_as_percent_of_their_mean_size": null}, "LC-ωPBE-D3(BJ) against ωB97M-V": {"on_each_member's_sign": {"agree": 2, "disagree": 0}, "on_each_pair's_order": {"agree": 0, "disagree": 0, "too_close_to_tell": 1}, "mean_difference": 0.85, "mean_absolute_difference_as_percent_of_the_mean_size": 8.5, "mean_absolute_difference_in_changes_between_members_as_percent_of_their_mean_size": null}, "ωB97M-V in C-PCM against ωB97M-V": {"on_each_member's_sign": {"agree": 2, "disagree": 0}, "on_each_pair's_order": {"agree": 0, "disagree": 0, "too_close_to_tell": 1}, "mean_difference": 1.2, "mean_absolute_difference_as_percent_of_the_mean_size": 2.3, "mean_absolute_difference_in_changes_between_members_as_percent_of_their_mean_size": null}}}, {"quantity": "the path's highest free energy above the separate reactants at 25 °C, in kJ/mol", "methods_and_checks": ["Each cluster is a free molecule, whose name gives the bond that breaks after a dash, or as atoms 1 and 2 of its SMILES, and one step's rate isn't a film's etch rate. The functionals' values are def2-TZVPD single points by PySCF 2.15.1, in SMD water unless another continuum is named, on B3LYP-D4's structures, which a learned potential proposed, and with B3LYP-D4's vibrations. Any CCSD(T) is Psi4 1.11's DLPNO, with MP2's correction to the basis limit and ωB97M-V's solvation. The separate reactants are the cluster alone, and the etchant with its waters, each at 1 mol/L but for water, which is pure. Every method's barrier is along the path whose top is the lowest found by ωB97M-V, though it may start from a minimum beside that path, and every method's highest free energy is on that same path, which needn't be the lowest by the other methods. These calculations missed their check against measurements. ωB97M-V's barriers are 13 kJ/mol (17%) off on average for molecules in water, and order 49 of 53 clearly different pairs rightly, but its differences are about as far off as the measured ones are large. Against films' etch rates it's 27 kJ/mol (30%) off for Si, Ge and their compounds, and 44 (54%) too low for metals' oxides. It orders only 24 of 35 clear pairs of films rightly, and wrongly makes nitride faster than silica in dilute HF, and Ge slower than Si in H₂O₂.", "Water's own path also runs in such a bath, so a barrier above water's doesn't mean that this etchant slows the step."], "members": [{"member": "Si(OSiH₃)(OH)₂–OSiH₃", "ωB97M-V": 52.1, "PBE0-D3(BJ)": 52.2, "r²SCAN-D4": 43.3, "LC-ωPBE-D3(BJ)": 52.7, "ωB97M-V in C-PCM": 54.0}, {"member": "Si(OSiH₃)F₂–OSiH₃", "ωB97M-V": 34.8, "PBE0-D3(BJ)": 39.9, "r²SCAN-D4": 35.6, "LC-ωPBE-D3(BJ)": 38.8, "ωB97M-V in C-PCM": 32.0}], "agreement": {"margin": 4.0, "all methods": {"on_each_member's_sign": {"agree": 2, "disagree": 0}, "on_each_pair's_order": {"agree": 1, "disagree": 0}}, "PBE0-D3(BJ) against ωB97M-V": {"on_each_member's_sign": {"agree": 2, "disagree": 0}, "on_each_pair's_order": {"agree": 1, "disagree": 0}, "mean_difference": 2.6, "mean_absolute_difference_as_percent_of_the_mean_size": 6.0, "mean_absolute_difference_in_changes_between_members_as_percent_of_their_mean_size": 28.9}, "r²SCAN-D4 against ωB97M-V": {"on_each_member's_sign": {"agree": 2, "disagree": 0}, "on_each_pair's_order": {"agree": 1, "disagree": 0}, "mean_difference": -4.0, "mean_absolute_difference_as_percent_of_the_mean_size": 11.0, "mean_absolute_difference_in_changes_between_members_as_percent_of_their_mean_size": 55.5}, "LC-ωPBE-D3(BJ) against ωB97M-V": {"on_each_member's_sign": {"agree": 2, "disagree": 0}, "on_each_pair's_order": {"agree": 1, "disagree": 0}, "mean_difference": 2.3, "mean_absolute_difference_as_percent_of_the_mean_size": 5.3, "mean_absolute_difference_in_changes_between_members_as_percent_of_their_mean_size": 19.7}, "ωB97M-V in C-PCM against ωB97M-V": {"on_each_member's_sign": {"agree": 2, "disagree": 0}, "on_each_pair's_order": {"agree": 1, "disagree": 0}, "mean_difference": -0.45, "mean_absolute_difference_as_percent_of_the_mean_size": 5.4, "mean_absolute_difference_in_changes_between_members_as_percent_of_their_mean_size": 27.2}}}]}